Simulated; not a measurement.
{"property": "nucleation of a metal on a surface: a small cluster, flat against heaped", "metal": "Sb", "atoms": 3, "substrate": "bare wurtzite ZnO(10-10)", "series": ["Sb clusters on bare wurtzite ZnO(10-10), by the number of atoms", "Clusters of 3 atoms on bare wurtzite ZnO(10-10), by the metal", "Clusters of 3 Sb atoms, by the substrate"], "slab": "The slab was cut from the bulk crystal, with 4 bilayers, of which the lowest 2 are held. Its back is bare and relaxed. Its cell has 128 atoms.", "method": "Plane-wave PAW DFT, with a dipole correction, a 2×2 k-mesh shifted off Γ and 0.03 eV of Gaussian smearing, from which the energies are extrapolated to none. r²SCAN+rVV10 (cutoff 570 eV) chose the structures. PBEsol (510 eV) and rev-vdW-DF2 (510 eV) relaxed those again wherever they give a value, with no wider search. All are on r²SCAN+rVV10's lattice. In the DFT code each final energy had a search for lower electronic states with collinear spins, which doesn't try every magnetic order. There is no spin–orbit, zero-point or thermal term, and no vibrations were calculated. The free atom is in each method's lowest state, which needn't be the real atom's.", "search": "The learned potentials PET-MAD-S v1.6.0 and PET-OMat-S v1.0.0 (with D3) and a third one relaxed 370 random, grown and altered starts, and any that split or came within 4.3 Å of its periodic image was dropped. r²SCAN+rVV10 at 450 eV on a 1×1 k-mesh shifted off Γ began to relax 12 of their low structures, and went on with 6, of which 3 had the full settings. A potential also chose some of the relaxations' steps, but every structure here ends on DFT's own forces (at most 0.06 eV/Å, or 0.08 in the other relaxed methods).", "definitions": "A cluster is heaped if an atom sits on top of others, or stands over 1.2 Å above one and clearly further from the slab, so an upright one counts. Any other is called flat, and can be tilted, puckered or even three-dimensional. Either may be a saddle. One under which a bond of the slab has parted counts apart, as reacted. Reactions, alloying and defects weren't searched for. But for their difference, the energies are of the lower of flat and heaped, and a positive binding is a gain.", "known_errors": "This method missed our own marks against measurements. In r²SCAN+rVV10, dimers' binding on metals had a median error of 47% (0.09 eV; always guessing the measured median gives 34%), too strong in 6 of 14, with the right sign in 10 of 11 changes over 0.1 eV. Lone atoms' binding, nearly all on metals, had a median error of 26% (0.53 eV; always guessing the measured median gives 15%), too strong in 21 of 26, with the right sign in 48 of 62 changes over 0.1 eV. Whether the flat cluster of six is the lower gave the observed wetting in 50 of 59 pairs, and wrongly said 'wets' in 9 and 'does not wet' in 0, while guessing that metals alone are wetted gets 50. No nitride, silica or passivated face was among these. A search of twice the effort from another seed, on 25 random pairs of this sort, ended over 0.1 eV lower for 8 of 129 structures and as much higher for 1 (by at most 1.2 eV, or 11% of that one's binding against free atoms). It found 6 forms that the first hadn't, and missed 3. With a denser mesh (and a metal one layer thicker) or a wider sheet, the binding per atom of 12 clusters of four against free atoms moved by at most 0.09 eV (2%). Heaped less flat moved by at most 0.11 eV (10% of its mean size), but for one case whose new search missed the lowest heap, by 2.0 eV.", "energies_eV": {"heaped less flat, for the whole cluster (positive if flat is lower)": {"r²SCAN+rVV10": 0.91, "PBEsol": 0.96, "rev-vdW-DF2": 0.94}, "binding per atom, against lone adatoms": {"r²SCAN+rVV10": 0.83, "PBEsol": 0.97, "rev-vdW-DF2": 0.83}, "binding of the last atom, against a lone adatom": {"r²SCAN+rVV10": 0.92, "PBEsol": 1.03, "rev-vdW-DF2": 0.86}, "binding per atom, against free atoms": {"r²SCAN+rVV10": 2.63, "PBEsol": 2.82, "rev-vdW-DF2": 2.75}}, "agreement_on_the_sign": {"heaped less flat, for the whole cluster (positive if flat is lower)": "all 3 methods agree", "binding per atom, against lone adatoms": "all 3 methods agree"}, "structures_in_r²SCAN+rVV10": {"surface_cell_ang": [[12.9, 0.0], [0.0, 10.39]], "flat": {"shape": "planar", "raised_atoms": 0, "distances_between_neighbours_ang": [2.81, 2.86, 3.39], "each_atom's_nearest_in_the_slab_ang": ["Zn 2.73, Zn 2.77", "O 2.07", "O 2.07"], "heights_over_the_clean_slab's_highest_atom_but_H_ang": [2.41, 2.0, 1.79], "largest_move_of_a_slab_atom_but_H_ang": 0.54, "bader_charge_e": 0.72, "atoms'_Hirshfeld_moments_muB": [0.3, 0.0, 0.3], "moment_of_the_cell_muB": 1.0, "highest_filled_and_lowest_empty_level_on_the_mesh_from_the_vacuum_eV": [-4.85, -4.19], "binding_within_the_cluster_lifted_off_and_frozen_eV": 4.53, "binding_of_that_frozen_cluster_to_the_slab_eV": 3.37, "distance_to_its_periodic_image_ang": 7.6, "atoms_from_its_middle_ang": ["Sb 0.06 -1.81 0.35", "Sb 1.37 0.64 -0.07", "Sb -1.43 1.17 -0.28"], "nearest_slab_atoms_ang": ["O -1.53 0.31 -2.15", "O 1.64 0.29 -2.09", "Zn -1.44 -1.72 -1.93", "Zn 1.55 -1.82 -1.99", "Zn -1.52 3.47 -2.02", "Zn 0.08 0.89 -3.14", "Zn -3.25 0.90 -3.00"]}, "heaped": {"shape": "planar", "raised_atoms": 1, "distances_between_neighbours_ang": [2.7, 2.71], "each_atom's_nearest_in_the_slab_ang": ["O 2.04", "O 3.84", "Zn 2.57"], "heights_over_the_clean_slab's_highest_atom_but_H_ang": [1.76, 3.85, 2.58], "largest_move_of_a_slab_atom_but_H_ang": 0.58, "bader_charge_e": 0.47, "atoms'_Hirshfeld_moments_muB": [0.5, -0.3, 0.6], "moment_of_the_cell_muB": 1.0, "highest_filled_and_lowest_empty_level_on_the_mesh_from_the_vacuum_eV": [-5.51, -4.25], "binding_within_the_cluster_lifted_off_and_frozen_eV": 3.89, "binding_of_that_frozen_cluster_to_the_slab_eV": 3.1, "distance_to_its_periodic_image_ang": 6.3, "atoms_from_its_middle_ang": ["Sb 0.00 1.95 -0.97", "Sb 0.00 0.22 1.12", "Sb 0.00 -2.16 -0.15"], "nearest_slab_atoms_ang": ["O 0.00 0.82 -2.67", "Zn 0.00 -1.24 -2.55", "Zn 0.00 4.10 -2.83", "Zn -1.67 1.41 -3.67", "Zn 1.67 1.41 -3.67"]}}, "lone_adatom": {"binding_against_the_free_atom_eV": {"r²SCAN+rVV10": 1.81, "PBEsol": 1.85, "rev-vdW-DF2": 1.92}, "in_r²SCAN+rVV10": {"each_atom's_nearest_in_the_slab_ang": ["O 2.11"], "heights_over_the_clean_slab's_highest_atom_but_H_ang": [1.84], "largest_move_of_a_slab_atom_but_H_ang": 0.61, "bader_charge_e": 0.36, "atoms'_Hirshfeld_moments_muB": [0.8], "moment_of_the_cell_muB": 1.0, "highest_filled_and_lowest_empty_level_on_the_mesh_from_the_vacuum_eV": [-5.28, -4.12]}}, "free_atom's_unpaired_electrons": {"r²SCAN+rVV10": 3.0, "PBEsol": 3.0, "rev-vdW-DF2": 3.0, "HSE06+D3(BJ)": 3.0}, "clean_slab_in_r²SCAN+rVV10": {"band_edges_from_the_vacuum_on_a_2x2_mesh_through_Gamma_eV": [-5.91, -4.65]}, "other_runs": "Those of the lone adatom, the clean slab and the other references are in this pair's record of two atoms, and each smaller cluster's in its own.", "run_times": ["relaxations with a learned potential, and not DFT, 4 runs (131 atoms): 1 to 14 s each on one shared H100.", "search for a cluster's structures on the learned potential PET-MAD-S v1.6.0 (131 atoms): 480 s on 8 vCPUs (AMD EPYC).", "search for a cluster's structures on the learned potential PET-OMat-S v1.0.0 (131 atoms): 428 s on 8 vCPUs (AMD EPYC).", "r²SCAN+rVV10 points of a first look at a cluster, in the DFT code, 8 runs (131 atoms): 151 to 1,192 s each on 8 vCPUs (AMD EPYC, AMD EPYC 9755, Intel Xeon).", "r²SCAN+rVV10 points of a first look at a cluster (first steps chosen on PET-MAD-S v1.6.0, corrected to them), in the DFT code, 2 runs (131 atoms): 178 to 267 s each on 8 vCPUs (AMD EPYC, Intel Xeon).", "r²SCAN+rVV10 points of a first look at a cluster (first steps chosen on PET-OMat-S v1.0.0, corrected to them), in the DFT code, 2 runs (131 atoms): 140 to 198 s each on 8 vCPUs (AMD EPYC, AMD EPYC 9755).", "r²SCAN+rVV10 points that relax a cluster, in the DFT code, 3 runs (131 atoms): 78 to 102 s each on 8 vCPUs (AMD EPYC).", "r²SCAN+rVV10 points that relax a cluster (first steps chosen on PET-MAD-S v1.6.0, corrected to them), in the DFT code (131 atoms): 106 s on 8 vCPUs (AMD EPYC).", "r²SCAN+rVV10 points that relax a cluster (first steps chosen on PET-OMat-S v1.0.0, corrected to them), in the DFT code (131 atoms): 643 s on 8 vCPUs (Intel Xeon).", "r²SCAN+rVV10 points that relax a cluster, with the search for lower states, in the DFT code, 2 runs (131 atoms): 449 to 464 s each on 16 vCPUs (AMD EPYC).", "r²SCAN+rVV10 points that relax a cluster, with the search for lower states (first steps chosen on PET-MAD-S v1.6.0, corrected to them), in the DFT code (131 atoms): 650 s on 16 vCPUs (Intel Xeon).", "PBEsol points that relax a cluster, with the search for lower states, in the DFT code, 2 runs (131 atoms): 666 to 848 s each on 16 vCPUs (Intel Xeon).", "rev-vdW-DF2 points that relax a cluster, with the search for lower states, in the DFT code, 2 runs (131 atoms): 411 to 799 s each on 16 vCPUs (Intel Xeon).", "r²SCAN+rVV10 single points of a cluster lifted off its slab, with the search for lower states, in the DFT code, 2 runs (3 atoms): 40 to 58 s each on 8 vCPUs (AMD EPYC)."]}